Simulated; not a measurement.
{"film": "amorphous In–Ga–Zn oxide (In:Ga:Zn = 1:4:1)", "defect": "an added H₂ molecule", "series": "H₂ molecules in amorphous In–Ga–Zn oxide (In:Ga:Zn = 1:4:1), from site to site", "method": "Plane-wave PAW DFT in our DFT code, at the one k-point (¼, ¼, ¼) and at the film's own fixed lattice. r²SCAN found the structures, with the middle of a smooth cutoff at 330 eV in the searches and then at 540 eV. HSE06, DD-PBE0 and HISS are single points at those structures, at 510 eV. DD-PBE0 has 1/ε∞ = 0.294 of exact exchange, by the film's calculated ε∞, and HISS is a double range-separated hybrid. An even number of electrons was relaxed without spin, and then tested for a lower magnetic state in r²SCAN, but in the hybrids only at saddles with a narrow gap. \"HSE06, relaxed\" is no single point, but has each structure converged again in HSE06. At each charge DFT relaxed starting structures about the site, and for a full shell that stayed there a learned potential proposed more. The lowest form at the site was taken, which needn't be the lowest in the cell. Where hops were searched, it then settled, step by step, into any lower minimum that it reaches with its electrons kept, either over less than 0.2 eV or, if that minimum is no hop away, by a way no higher than its lowest hop. Values are for the settled form unless they say otherwise. Only intact H₂ was searched, and a split pair may lie lower. Its turning is treated as a harmonic vibration, which is crude in a wide void. A hop moves an O or H by over 1.5 Å to another site, or changes what an H is bonded to. It keeps any trapped electrons at every minimum and saddle on its way, and in r²SCAN has a barrier back of at least 0.15 eV. Its barrier is r²SCAN's highest saddle over the start, with no zero-point energy or correction for images. Where it has several, those within 0.1 eV of that one were tested too, and some lower ones, as where its prefactor is large. Its rate adds the waiting time over any of them that lengthens the wait by a quarter or more in some method. An untested one may still be the slowest. A rate is along that one way, and counts no time in any minimum but the start. A hop's end may fall further. A single hop may be undone, so these aren't the activation energies of diffusion. Climbing-image nudged elastic bands (NEBs) ran towards the likeliest neighbouring minima. A saddle was sought at each hump, and any that converged was relaxed down both sides, until saddles, or NEBs with no hump, joined the two ends, or a few rounds had run. The lowest hops found are given, with each sort of end in turn. Rates are from harmonic transition-state theory with quantum modes and no thermal expansion, times Skodje and Truhlar's tunnelling factor for a parabolic barrier. A prefactor is one saddle's rate divided by exp(−barrier/kT), so it includes the zero-point energy, which the barrier leaves out. Every method's rate has r²SCAN's prefactor, in which any other mode within 15 cm⁻¹ of zero counts as 15. The modes are the whole cell's, at the lower cutoff. Structures and charges are r²SCAN's. In, Ga and Zn count as bonded to O within 2.65, 2.35 and 2.5 Å, and to H within 2.45, 2.2 and 2.25. A bond to O is broken or made if it passes that by 0.15 Å on both sides. Coordinates are in Å from the O, the vacant site, the H or the middle of two H.", "film's_making": "The film is modelled by 8 cubic, periodic and stoichiometric cells of 174 atoms, with no surface and no hydrogen of their own. A learned potential cooled each from a melt, at 10 K/ps from 1,900 to 700 K, at no pressure. r²SCAN relaxed the cells to zero pressure, though a cube keeps a shear stress of about 1 GPa, and aged them: it put a vacancy (neutral, and +2) or a proton at each O, or a hydride beside each metal atom, relaxed, undid that and relaxed again, and kept any form that was over 0.04 eV lower with no O–O or metal–metal bond. A wider search can still find lower ones. A sputtered or ALD film isn't made so, and its structure may differ.", "known_errors": "At 34 sites r²SCAN's search was repeated with twice the effort and another seed. Of their 50 lowest barriers, 37 stayed within 0.05 eV. The rest moved by a median of 24%, and three several-fold, mostly as the defect began in another form. At the full cutoff and with opposite finite differences, 12 hops' r²SCAN prefactors moved by 0.08 of a decade (root mean square; 20%), but the harmonic approximation itself wasn't tested. Converged again in cells eight times as large, in r²SCAN at the lower cutoff, 61 barriers moved by 0.10 eV (root mean square; 12% of their mean), and most where the defect rearranges the film widely. Nine more had saddles whose filled level lay over r²SCAN's conduction edge or within 0.3 eV of it, and at least four of those ionised. Even with their electrons kept at the defect, the nine fell by 25% on average (17% in HSE06 at those structures), and two by over 75%. At the same structures, 31 r²SCAN barriers differed in VASP by 0.05 eV (root mean square; 6%). Against the RPA at the same structures, 36 barriers of defects with H were on average 12% lower in r²SCAN, and 7 to 8% in HSE06 and DD-PBE0, while HISS's scattered by 12%. For 24 of bare vacancies, the root mean square difference was 5% in HSE06 and DD-PBE0, 10% in r²SCAN and 14% in HISS.", "lab_check": "We found no measured barrier or rate that is known to be this defect's, so these values are unchecked. Models of films' anneals and transistors' drift that were built on like calculations have missed their tests against measurements.", "cell": {"atoms": "In12 Ga48 Zn12 O102", "side_Å": 12.82, "film's_density_g/cm³": 5.53}, "site": "cell 2, site 144, an O that was chosen beside its cell's widest void", "charges": [{"charge": "0", "start": {"hydrogen_is": "H₂", "hydrogen": [{"nearest_O_Å": 2.101, "other_H_Å": 0.743, "Bader_charge_e": 0.02}, {"nearest_O_Å": 2.251, "other_H_Å": 0.743, "Bader_charge_e": -0.03}]}, "search": "33 relaxations at neighbouring places, 25 NEBs and 27 saddles", "hops": [{"hop": "from H₂ to one H on metal and a hydroxyl", "saddles_on_the_way": 1, "H_moves_Å": [1.38, 1.24], "film's_change": {"furthest_move": "Ga by 0.45 Å", "bonds_broken": "1 In–O"}, "saddle": {"its_unstable_mode_moves_most": "H", "hydrogen": [{"nearest_O_Å": 2.257, "its_metals": "Ga at 1.95 Å (4 O)", "other_H_Å": 0.925, "Bader_charge_e": -0.37}, {"nearest_O_Å": 1.337, "next_O_Å": 2.75, "between_those_O_Å": 3.09, "nearest_O's_metals": "Ga at 1.97 Å (5 O), In at 2.11 Å (5 O), In at 2.61 Å (6 O)", "its_metals": "In at 2.39 Å (6 O)", "other_H_Å": 0.925, "Bader_charge_e": 0.34}], "atoms_within_3.5_Å_of_the_moving_H_xyz": "H 0.00 0.00 0.00; H 0.22 -0.77 0.47; O -0.48 1.05 -0.67; In -2.29 -0.39 0.52; O -1.90 -1.66 -1.09; In 1.22 1.84 -1.63; Ga 0.35 -1.95 2.01; O -2.01 1.42 1.52; O 2.59 1.30 -0.01; Ga -1.27 2.59 0.27; O 0.80 0.96 2.64; Ga 1.67 1.96 1.39; O -1.42 -1.38 2.19; O 2.02 -2.17 1.14; O 0.64 -2.00 -2.54; O 0.50 3.25 0.53", "imaginary_wavenumber_cm⁻¹": 659}, "end": {"hydrogen_is": "one H on metal and a hydroxyl", "hydrogen": [{"nearest_O_Å": 2.4, "its_metals": "Ga at 1.65 Å (4 O), In at 2.40 Å (5 O)", "other_H_Å": 1.545, "Bader_charge_e": -0.47}, {"nearest_O_Å": 0.987, "next_O_Å": 2.79, "between_those_O_Å": 3.11, "nearest_O's_metals": "Ga at 2.08 Å (5 O), In at 2.13 Å (5 O)", "other_H_Å": 1.545, "Bader_charge_e": 0.56}]}, "end_over_the_start_eV": {"r²SCAN": 0.07, "HSE06": -0.05, "DD-PBE0": -0.09, "HISS": -0.1, "HSE06, relaxed": -0.06}, "barrier_eV": {"r²SCAN": 0.52, "HSE06": 0.51, "DD-PBE0": 0.52, "HISS": 0.57, "HSE06, relaxed": 0.51}, "barrier's_range_across_methods": {"eV": 0.06, "percent_of_their_mean": 12}, "zero-point_change_eV": -0.02, "rates": {"100 °C": {"prefactor_THz": 5.6, "log10_of_the_rate_per_second": {"r²SCAN": 5.7, "HSE06": 5.8, "DD-PBE0": 5.7, "HISS": 5.0, "HSE06, relaxed": 5.8}, "range_in_decades": 0.9, "H's_rate_over_D's": 2.4}, "250 °C": {"prefactor_THz": 3.1, "log10_of_the_rate_per_second": {"r²SCAN": 7.5, "HSE06": 7.5, "DD-PBE0": 7.5, "HISS": 7.0, "HSE06, relaxed": 7.6}, "range_in_decades": 0.6, "H's_rate_over_D's": 2.2}, "400 °C": {"prefactor_THz": 2.1, "log10_of_the_rate_per_second": {"r²SCAN": 8.4, "HSE06": 8.5, "DD-PBE0": 8.4, "HISS": 8.0, "HSE06, relaxed": 8.5}, "range_in_decades": 0.5, "H's_rate_over_D's": 2.0}}}, {"hop": "from H₂ to one H on metal and a hydroxyl", "saddles_on_the_way": 1, "H_moves_Å": [1.15, 2.88], "film's_change": {"furthest_move": "O by 0.70 Å", "move_over_0.5_Å": "2 O", "bonds_broken": "1 Zn–O"}, "saddle": {"its_unstable_mode_moves_most": "H", "hydrogen": [{"nearest_O_Å": 1.231, "next_O_Å": 2.79, "between_those_O_Å": 3.67, "nearest_O's_metals": "Ga at 1.86 Å (4 O), Ga at 1.93 Å (4 O), Zn at 2.26 Å (4 O)", "other_H_Å": 0.977, "Bader_charge_e": 0.43}, {"nearest_O_Å": 2.178, "its_metals": "Ga at 1.81 Å (4 O), Zn at 2.21 Å (4 O)", "other_H_Å": 0.977, "Bader_charge_e": -0.43}], "atoms_within_3.5_Å_of_the_moving_H_xyz": "H 0.00 0.00 0.00; H -0.03 -0.53 -0.82; O 0.06 0.29 1.19; Zn 0.07 -1.94 0.88; Ga 1.78 0.60 1.82; Ga 0.37 -0.37 -2.58; Ga -1.52 0.17 2.30; O 1.81 0.72 -2.00; O 2.81 -0.22 0.54; O -1.64 -1.62 1.82; O -1.35 0.34 -2.65; O 0.75 -2.93 -0.62; O -2.31 -2.12 -1.18; Ga -2.78 -0.58 -1.99", "imaginary_wavenumber_cm⁻¹": 665}, "end": {"hydrogen_is": "one H on metal and a hydroxyl", "hydrogen": [{"nearest_O_Å": 0.988, "next_O_Å": 1.93, "between_those_O_Å": 2.85, "nearest_O's_metals": "Ga at 1.91 Å (4 O), Ga at 1.95 Å (4 O)", "other_H_Å": 2.795, "Bader_charge_e": 0.64}, {"nearest_O_Å": 2.48, "its_metals": "Zn at 1.70 Å (3 O), Ga at 1.73 Å (4 O)", "other_H_Å": 2.795, "Bader_charge_e": -0.44}]}, "end_over_the_start_eV": {"r²SCAN": 0.48, "HSE06": 0.52, "DD-PBE0": 0.57, "HISS": 0.72, "HSE06, relaxed": 0.52}, "barrier_eV": {"r²SCAN": 0.84, "HSE06": 0.9, "DD-PBE0": 0.94, "HISS": 1.08, "HSE06, relaxed": 0.9}, "barrier's_range_across_methods": {"eV": 0.23, "percent_of_their_mean": 25}, "zero-point_change_eV": -0.06, "rates": {"100 °C": {"prefactor_THz": 28.0, "log10_of_the_rate_per_second": {"r²SCAN": 2.1, "HSE06": 1.3, "DD-PBE0": 0.7, "HISS": -1.1, "HSE06, relaxed": 1.3}, "range_in_decades": 3.1, "H's_rate_over_D's": 2.4}, "250 °C": {"prefactor_THz": 13.0, "log10_of_the_rate_per_second": {"r²SCAN": 5.0, "HSE06": 4.4, "DD-PBE0": 4.0, "HISS": 2.7, "HSE06, relaxed": 4.4}, "range_in_decades": 2.2, "H's_rate_over_D's": 2.2}, "400 °C": {"prefactor_THz": 7.8, "log10_of_the_rate_per_second": {"r²SCAN": 6.6, "HSE06": 6.1, "DD-PBE0": 5.8, "HISS": 4.8, "HSE06, relaxed": 6.1}, "range_in_decades": 1.7, "H's_rate_over_D's": 2.0}}}, {"hop": "H₂ moves to another place", "saddles_on_the_way": 1, "H_moves_Å": [5.75, 4.5], "film's_change": {"furthest_move": "O by 0.14 Å"}, "saddle": {"its_unstable_mode_moves_most": "H", "hydrogen": [{"nearest_O_Å": 1.801, "its_metals": "In at 2.45 Å (6 O)", "other_H_Å": 0.743, "Bader_charge_e": -0.01}, {"nearest_O_Å": 1.874, "other_H_Å": 0.743, "Bader_charge_e": -0.03}], "atoms_within_3.5_Å_of_the_moving_H_xyz": "H 0.00 0.00 0.00; H 0.07 0.39 -0.63; O -0.80 -1.55 0.69; Ga -2.02 0.06 1.41; O 0.85 1.60 -1.71; In 1.10 -2.27 0.26; O 1.10 1.70 1.64; O -1.70 1.81 0.79; In 0.28 2.76 -0.03; O 1.88 -1.46 -1.66; Ga 1.54 0.09 -2.52; Ga -2.09 -2.04 -0.56; O 2.46 -1.03 1.33; O -3.16 -0.70 0.03; Ga 2.69 0.78 1.76", "imaginary_wavenumber_cm⁻¹": 321}, "end": {"hydrogen_is": "H₂", "hydrogen": [{"nearest_O_Å": 2.276, "other_H_Å": 0.745, "Bader_charge_e": -0.03}, {"nearest_O_Å": 2.108, "other_H_Å": 0.745, "Bader_charge_e": 0.01}]}, "end_over_the_start_eV": {"r²SCAN": 0.0, "HSE06": 0.01, "DD-PBE0": 0.0, "HISS": -0.01, "HSE06, relaxed": 0.01}, "barrier_eV": {"r²SCAN": 1.26, "HSE06": 1.28, "DD-PBE0": 1.29, "HISS": 1.34, "HSE06, relaxed": 1.27}, "barrier's_range_across_methods": {"eV": 0.08, "percent_of_their_mean": 6}, "zero-point_change_eV": 0.02, "rates": {"100 °C": {"prefactor_THz": 1.5, "log10_of_the_rate_per_second": {"r²SCAN": -4.9, "HSE06": -5.1, "DD-PBE0": -5.2, "HISS": -6.0, "HSE06, relaxed": -5.0}, "range_in_decades": 1.1, "H's_rate_over_D's": 1.2}, "250 °C": {"prefactor_THz": 1.8, "log10_of_the_rate_per_second": {"r²SCAN": 0.1, "HSE06": -0.1, "DD-PBE0": -0.2, "HISS": -0.7, "HSE06, relaxed": 0.0}, "range_in_decades": 0.8, "H's_rate_over_D's": 1.3}, "400 °C": {"prefactor_THz": 1.9, "log10_of_the_rate_per_second": {"r²SCAN": 2.8, "HSE06": 2.7, "DD-PBE0": 2.6, "HISS": 2.2, "HSE06, relaxed": 2.7}, "range_in_decades": 0.6, "H's_rate_over_D's": 1.3}}}]}], "note_on_the_runs": "A run of rough relaxations has up to four, with the time of all and the steps of the longest.", "run_times": ["rough r²SCAN relaxations of a search, in our DFT code, 9 runs (176 atoms): 82 to 1,180 s each on 8 vCPUs (AMD EPYC, Intel Xeon).", "rough r²SCAN bands, with their saddles and descents, in our DFT code, 25 runs (176 atoms): 158 to 4,698 s each on 8 vCPUs (AMD EPYC, Intel Xeon).", "r²SCAN saddle search and single point, in our DFT code, 3 runs (176 atoms): 207 to 253 s each on 8 vCPUs (AMD EPYC).", "single points in HSE06, DD-PBE0, HISS, with the search for lower states, in our DFT code, 6 runs (176 atoms): 41 to 57 s each on one H100.", "HSE06 saddle search and single point, in our DFT code, 3 runs (176 atoms): 34 to 43 s each on one H100.", "r²SCAN relaxation and single point, in our DFT code, 3 runs (176 atoms): 153 to 216 s each on 8 vCPUs (AMD EPYC).", "HSE06 relaxation and single point, in our DFT code, 3 runs (176 atoms): 24 to 29 s each on one H100.", "the whole cell's rough r²SCAN force constants, by finite differences, in our DFT code, 4 runs (176 atoms): 206 to 249 s each on one H100."]}